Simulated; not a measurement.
{"formula": "LaGaOS2", "space_group": "Pca2_1", "property": "phonon spectrum", "method": {"name": "harmonic phonons by finite displacements in r²SCAN", "program": "The DFT code for the forces and phonopy 4.13 for the interpolation, with our own scripts for the force constants and sums", "known_error": "In our tests of r²SCAN on insulators without moments, the highest optical frequency at Γ, without any longitudinal shift, was typically 1.3% from the measured one (91 crystals) and the entropy at 298 K 1.2% (62), with nine in ten within about 6 and 4%, but one soft polar mode was 30% too low."}, "notes": ["The force constants are from frozen waves at 8 distinct wavevectors, on a superlattice that is at least 11 Å across.", "The LO–TO splitting is from Born charges and ε∞ found by perturbation theory with r²SCAN.", "The optical frequencies at Γ are without the shift of the longitudinal modes.", "The sums over the modes are given whether or not the crystal survives to each temperature, and leave out anharmonicity and thermal expansion.", "An instability between the calculated wavevectors could be missed, as could a weak one to a uniform strain.", "The Debye temperature is that of a Debye spectrum with the same mean frequency, and can lie far from the usual one, which rests on the sound waves.", "The dispersion's lines are in the reciprocal axes of the conventional cell, and run from Γ up to the wave that doubles the primitive cell. A point with * is interpolated, which is least sure for the lowest branches, and can make a real mode imaginary. At ζ = 0 the longitudinal modes have their shift for that direction.", "Wavevectors q are in the reciprocal axes of the conventional cell.", "The remaining notes are on the crystal's structure and ground state.", "The gap in r²SCAN is typically 20 to 30% too narrow, by our tests."], "caution": "The crystal's structure or ground state is in some doubt; see the notes after the results.", "values": {"has_imaginary_modes": false, "highest_frequency_cm-1": 522, "optical_frequencies_at_gamma_cm-1": [52, 55, 89, 90, 106, 108, 108, 109, 112, 112, 117, 117, 120, 122, 130, 135, 142, 149, 154, 156, 157, 157, 172, 172, 177, 181, 184, 201, 202, 225, 255, 258, 271, 272, 277, 277, 284, 292, 295, 298, 310, 317, 320, 339, 346, 360, 361, 368, 383, 399, 412, 415, 418, 446, 495, 508, 513], "highest_longitudinal_frequency_at_gamma_cm-1": 522, "frequencies_at_zone_boundary_cm-1": {"q = (0, 1/2, 0)": [32, 33, 40, 40, 54, 72, 91, 104, 110, 111, 112, 112, 113, 114, 116, 119, 121, 129, 142, 146, 151, 154, 156, 157, 157, 172, 172, 175, 183, 183, 201, 202, 225, 255, 258, 271, 272, 277, 277, 288, 292, 295, 298, 311, 317, 321, 339, 349, 360, 365, 368, 399, 412, 415, 416, 446, 451, 508, 513, 522], "q = (1/2, 1/2, 0)": [63, 63, 75, 75, 77, 77, 81, 81, 101, 101, 111, 111, 119, 119, 125, 125, 139, 139, 144, 144, 155, 155, 162, 162, 166, 166, 167, 167, 174, 174, 182, 182, 249, 249, 266, 266, 286, 286, 303, 303, 304, 304, 336, 336, 342, 342, 349, 349, 356, 356, 368, 368, 403, 403, 434, 434, 479, 479, 481, 481], "q = (0, 1/2, 1/2)": [65, 65, 74, 74, 79, 79, 82, 82, 103, 103, 107, 107, 118, 118, 127, 127, 143, 143, 145, 145, 153, 153, 165, 165, 166, 166, 169, 169, 173, 173, 184, 184, 254, 254, 265, 265, 286, 286, 305, 305, 311, 311, 326, 326, 346, 346, 351, 351, 364, 364, 365, 365, 403, 403, 433, 433, 475, 475, 480, 480], "q = (1/2, 0, 0)": [69, 69, 72, 72, 75, 75, 84, 84, 101, 101, 108, 108, 117, 117, 129, 129, 139, 139, 144, 144, 155, 155, 160, 160, 167, 167, 169, 169, 173, 173, 181, 181, 249, 249, 266, 266, 286, 286, 303, 303, 306, 306, 338, 338, 343, 343, 346, 346, 350, 350, 363, 363, 419, 419, 429, 429, 478, 478, 481, 481], "q = (0, 0, 1/2)": [69, 69, 70, 70, 82, 82, 83, 83, 102, 102, 108, 108, 114, 114, 133, 133, 141, 141, 142, 142, 157, 157, 161, 161, 165, 165, 172, 172, 172, 172, 183, 183, 254, 254, 265, 265, 286, 286, 305, 305, 315, 315, 325, 325, 341, 341, 351, 351, 359, 359, 364, 364, 418, 418, 428, 428, 475, 475, 480, 480], "q = (1/2, 0, 1/2)": [85, 85, 85, 85, 93, 93, 93, 93, 101, 101, 101, 101, 110, 110, 110, 110, 137, 137, 137, 137, 155, 155, 155, 155, 170, 170, 170, 170, 182, 182, 182, 182, 276, 276, 276, 276, 318, 318, 318, 318, 328, 328, 328, 328, 347, 347, 347, 347, 361, 361, 361, 361, 422, 422, 422, 422, 453, 453, 453, 453], "q = (1/2, 1/2, 1/2)": [88, 88, 88, 88, 91, 91, 91, 91, 101, 101, 101, 101, 105, 105, 105, 105, 137, 137, 137, 137, 156, 156, 156, 156, 171, 171, 171, 171, 183, 183, 183, 183, 276, 276, 276, 276, 316, 316, 316, 316, 329, 329, 329, 329, 347, 347, 347, 347, 362, 362, 362, 362, 421, 421, 421, 421, 453, 453, 453, 453]}, "dispersion_cm-1": {"(ζ, 0, 0)": {"ζ = 0": [0, 0, 0, 54, 55, 89, 90, 106, 107, 108, 110, 112, 112, 117, 117, 120, 122, 130, 135, 142, 155, 156, 156, 157, 169, 172, 172, 177, 181, 184, 201, 202, 225, 255, 258, 271, 272, 277, 284, 292, 295, 298, 307, 316, 317, 339, 346, 359, 361, 368, 383, 399, 410, 412, 415, 427, 446, 495, 508, 513], "ζ = 1/4*": [36, 38, 61, 64, 72, 79, 91, 97, 101, 103, 106, 111, 118, 120, 122, 125, 126, 132, 137, 146, 150, 155, 158, 161, 167, 170, 172, 175, 175, 178, 191, 195, 232, 260, 263, 273, 278, 286, 288, 296, 298, 306, 313, 313, 329, 346, 347, 355, 358, 366, 372, 384, 415, 417, 425, 425, 455, 480, 500, 503], "ζ = 1/2": [69, 69, 72, 72, 75, 75, 84, 84, 101, 101, 108, 108, 117, 117, 129, 129, 139, 139, 144, 144, 155, 155, 160, 160, 167, 167, 169, 169, 173, 173, 181, 181, 249, 249, 266, 266, 286, 286, 303, 303, 306, 306, 338, 338, 343, 343, 346, 346, 350, 350, 363, 363, 419, 419, 429, 429, 478, 478, 481, 481]}, "(0, ζ, 0)": {"ζ = 0": [0, 0, 0, 52, 55, 90, 99, 106, 108, 109, 109, 112, 112, 117, 117, 120, 122, 130, 135, 144, 149, 155, 156, 157, 158, 172, 172, 177, 181, 184, 201, 202, 225, 255, 258, 271, 272, 277, 277, 288, 292, 295, 298, 310, 317, 320, 339, 349, 360, 365, 368, 399, 412, 415, 418, 446, 451, 508, 513, 522], "ζ = 1/4*": [19, 19, 30, 48, 51, 88, 91, 105, 109, 110, 111, 112, 112, 116, 117, 119, 122, 129, 140, 144, 150, 154, 156, 157, 158, 172, 172, 176, 182, 184, 201, 202, 225, 255, 258, 271, 272, 277, 277, 288, 292, 295, 298, 311, 317, 321, 339, 349, 360, 365, 368, 399, 412, 415, 417, 446, 451, 508, 513, 522], "ζ = 1/2": [32, 33, 40, 40, 54, 72, 91, 104, 110, 111, 112, 112, 113, 114, 116, 119, 121, 129, 142, 146, 151, 154, 156, 157, 157, 172, 172, 175, 183, 183, 201, 202, 225, 255, 258, 271, 272, 277, 277, 288, 292, 295, 298, 311, 317, 321, 339, 349, 360, 365, 368, 399, 412, 415, 416, 446, 451, 508, 513, 522]}, "(0, 0, ζ)": {"ζ = 0": [0, 0, 0, 52, 56, 89, 91, 106, 107, 108, 109, 112, 112, 117, 117, 120, 122, 130, 135, 142, 149, 155, 157, 157, 170, 172, 177, 177, 181, 184, 201, 202, 226, 255, 258, 271, 272, 277, 284, 292, 293, 295, 310, 317, 320, 336, 346, 360, 361, 368, 383, 399, 412, 415, 415, 418, 449, 495, 508, 513], "ζ = 1/4*": [38, 38, 62, 68, 78, 80, 87, 93, 101, 103, 107, 109, 112, 119, 122, 122, 129, 135, 140, 144, 152, 155, 161, 161, 167, 171, 172, 176, 178, 179, 189, 196, 237, 258, 268, 273, 276, 287, 291, 298, 307, 308, 309, 319, 320, 337, 346, 360, 361, 366, 371, 396, 416, 417, 418, 419, 455, 479, 498, 504], "ζ = 1/2": [69, 69, 70, 70, 82, 82, 83, 83, 102, 102, 108, 108, 114, 114, 133, 133, 141, 141, 142, 142, 157, 157, 161, 161, 165, 165, 172, 172, 172, 172, 183, 183, 254, 254, 265, 265, 286, 286, 305, 305, 315, 315, 325, 325, 341, 341, 351, 351, 359, 359, 364, 364, 418, 418, 428, 428, 475, 475, 480, 480]}}, "density_of_states": {"bin_width_cm-1": 40, "percent_of_modes": [1, 6, 18, 13, 15, 1, 6, 12, 10, 6, 6, 4, 3]}, "mean_frequency_cm-1": 233, "mean_frequency_by_element_cm-1": {"La": 130, "Ga": 183, "O": 360, "S": 247}, "debye_temperature_of_the_mean_frequency_K": 448, "widest_gap_cm-1": 23, "branch_groups": [{"branches": 32, "range_cm-1": [0, 202], "kinetic_energy_percent": {"La": 36, "S": 36, "Ga": 26}}, {"branches": 28, "range_cm-1": [225, 522], "kinetic_energy_percent": {"S": 44, "O": 41, "Ga": 13}}], "zero_point_energy_meV_per_atom": 43.4, "vibrational_free_energy_meV_per_atom": {"50 K": 43, "100 K": 40, "200 K": 26, "298 K": 1, "600 K": -114, "1000 K": -324}, "vibrational_entropy_J_per_K_mol_atoms": {"50 K": 2.5, "100 K": 8.4, "200 K": 19.5, "298 K": 27.8, "600 K": 44.0, "1000 K": 56.5}, "isochoric_heat_capacity_J_per_K_mol_atoms": {"50 K": 5.4, "100 K": 12.2, "200 K": 19.3, "298 K": 22.0, "600 K": 24.1, "1000 K": 24.6}, "isochoric_specific_heat_at_298_K_J_per_g_K": 0.381, "mean_on_site_force_constant_N_per_m": {"La": 169, "Ga": 192, "O": 130, "S": 139}, "rms_displacement_along_one_axis_at_298_K_Å": {"La": 0.077, "Ga": 0.093, "O": 0.085, "S": 0.096}, "rms_displacement_along_one_axis_at_0_K_Å": {"La": 0.034, "Ga": 0.043, "O": 0.057, "S": 0.053}, "rms_displacement_by_axis_at_298_K_Å": {"La": {"a": 0.074, "b": 0.084, "c": 0.074}, "Ga": {"a": 0.099, "b": 0.084, "c": 0.094}, "O": {"a": 0.082, "b": 0.094, "c": 0.081}, "S": {"a": 0.102, "b": 0.09, "c": 0.096}}}, "structure": {"cell": {"a": 5.909, "b": 11.695, "c": 5.845}, "sites": [["La", "4a", 0.0011, 0.103, 0], ["Ga", "4a", 0.0758, 0.4009, 0.4155], ["O", "4a", 0.2495, 0.9991, 0.2479], ["S", "4a", 0.0091, 0.7745, 0.0024], ["S", "4a", 0.048, 0.4197, 0.0204]], "relaxed_in": "r²SCAN", "starting_structure": "a guess, made by putting other elements into another crystal's structure, and relaxing or resizing it with learned potentials"}, "ground_state": {"method": "r²SCAN", "program": "dft", "energy_above_hull_meV_per_atom": 0, "magnetic_order": "none"}, "notes_on_the_results": {"notes": ["The zone's boundary is listed only where a wave doubles the cell. The softest mode there has 85% of its kinetic energy on La, and moves the atoms mostly along a.", "The remaining notes are on the crystal's structure and ground state.", "Learned potentials relaxed some other structures of this formula and put them higher, and DFT didn't calculate them, so one may still be lower."]}, "run_times": {"this_property": ["r²SCAN single point (20 atoms, 64 k-points): 37 s on 4 vCPUs (AMD EPYC).", "r²SCAN single point, 135 runs: from 11 s (20 atoms, 64 k-points) to 42 s (40 atoms, 32 k-points) on 16 vCPUs (AMD EPYC), summing to 64 min.", "r²SCAN DFPT permittivity and Born charges with their ground state (20 atoms, 48 k-points, further k-points of its own for the field's response): 35 s on 16 vCPUs (AMD EPYC).", "phonopy, phonon spectrum and thermal properties from given force constants (20 atoms): 3 s on 4 vCPUs (AMD EPYC).", "phonopy, phonon density of states from given force constants (20 atoms): 2 s on 4 vCPUs (AMD EPYC).", "phonopy, phonon dispersion from given force constants (20 atoms): 2 s on 4 vCPUs (AMD EPYC).", "Together these used 17 vCPU-hours."]}}